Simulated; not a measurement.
{"material": "P4bm Ba₂TiSi₂O₈(100) on Cmc2₁ Bi₂GeO₅(110)", "family": "junctions of semiconductors and insulators", "design": {"substrate": "Bi2GeO5", "film": "Ba2TiSi2O8", "fit": 1}, "method": "One abrupt interface between two stoichiometric slabs in vacuum, at 0 K, with the film strained to the substrate. Indices are on the axes of each space group's standard setting. Each crystal was relaxed beforehand in r²SCAN+rVV10 in VASP. The learned potential PET-MAD ranked its faces and endings, and with D3 chose the arrangement, and but for magnetic metals and some other magnets set the film's thinning and inner displacements and each slab's far face, which DFT holds as they are. r²SCAN+rVV10 in our DFT code (PAW, 480 eV, dipole correction) relaxed up to 6 Å on each side of the interface, and the same atoms of each slab alone, for up to three pairs of endings. The values are those of the pair with the highest work of separation less the cost of its two cuts, which is the potential's less what the bare slabs gain in DFT. Band edges are those of the unstrained bulk crystals in HSE06, plus any spin–orbit shift, lined up by the atoms' potentials in each slab's middle, and followed to the interface along any field there. The spin–orbit shifts of Bi₂GeO₅ are HSE06's own, on that build. They're how far the whole zone's edges move, against the mean potential, when the coupling is turned on. The spin–orbit shifts of Ba₂TiSi₂O₈ are from r²SCAN in VASP.", "check_against_measurements": {"summary": "The valence offsets were compared with published measurements on 103 pairs, whatever face was measured, and the conduction offsets on 40, many of them derived from measured gaps. They were 0.91 and 0.93 eV off (root mean square). Half of the valence offsets were within 0.38 eV, but 19 missed by over 1 eV, and the worst by 3.9 eV. Sorted afterwards, those with a face that is said to be made neutral by a partly filled plane, or with a warning of a field, did no better than predicting no change, and those with a gap of over 6 eV were about 1.2 eV off. The work and the dipole are unchecked. About a fifth of the library was added after this comparison: most of its magnets, ordered alloys and semimetals, every crystal of over 24 atoms, and those with Pr, Nd or a noble gas.", "properties": {"valence offset": {"bar": "missed, with a mean error in a change of 0.92 eV, against a bar of 0.35 and 1.76 for predicting no change", "least_change_taken_as_resolved": "0.95 eV"}, "conduction offset": {"bar": "missed, with a mean error in a change of 0.70 eV, against a bar of 0.35 and 1.42 for predicting no change", "least_change_taken_as_resolved": "0.95 eV"}}}, "known_limit": "Our DFT code often warns that a k-mesh, which is shifted off Γ, lacks the crystal's symmetry. For 107 bulk crystals with that warning, the HSE06 gaps were within 0.1 eV of VASP's. Its effect on the slabs is untested.", "warnings": ["Only those faces of Ba₂TiSi₂O₈ that have small cells were tried, so it may have one of lower energy.", "Nothing tests how far the two crystals would react in time, or whether this interface could be grown. Other faces, endings or oxygen contents can give very different values."], "caution": "Some of these results are doubtful; see the notes after them.", "substrate": {"formula": "Bi2GeO5", "space_group": "Cmc2_1", "lattice_lengths_A": [15.671, 5.484, 5.356], "face": "(110)", "cells_in_the_ending": 1, "outer_planes_before_relaxing": "BiO, O₃ at 1.0 Å, Ge at 1.3 Å, BiO at 1.8 Å", "on_the_relaxed_bare_face": "each element's outermost atom lies at a depth of 0.0 Å for Bi, 0.4 Å for O and 1.7 Å for Ge", "hse06_gap_eV": 3.43, "r2scan_rvv10_gap_without_spin_orbit_coupling_eV": 2.92, "spin_orbit_coupling_included": true, "bare_ionisation_energy_eV": 6.0, "bare_electron_affinity_eV": 2.57}, "film": {"formula": "Ba2TiSi2O8", "space_group": "P4bm", "lattice_lengths_A": [8.534, 8.534, 5.156], "face": "(100)", "cells_in_the_ending": 1, "outer_planes_before_relaxing": "O, Ba at 1.0 Å, SiO at 1.4 Å, O at 1.8 Å", "on_the_relaxed_bare_face": "each element's outermost atom lies at a depth of 0.0 Å for O, 0.8 Å for Ba, 1.2 Å for Si and 2.5 Å for Ti", "note": "The lattice lengths are the unstrained crystal's, and the bare levels the strained film's.", "hse06_gap_eV": 5.85, "r2scan_rvv10_gap_without_spin_orbit_coupling_eV": 4.41, "spin_orbit_coupling_included": true, "bare_ionisation_energy_eV": 7.66, "bare_electron_affinity_eV": 1.81}, "fit": "1 cell of Ba₂TiSi₂O₈(100) on 1 of Bi₂GeO₅(110), with [001] along [001], in 44.5 Å² and 129 atoms; the film is strained by +3.9% and −2.7% in the plane and +0.4% along its normal", "values": {"valence_offset_eV": -1.17, "conduction_offset_eV": 1.25, "work_of_separation_J_per_m2": 0.9, "shortest_distance_across_A": 2.27, "interface_dipole_eV": 0.49, "alignment": "straddling (type I), with the lower conduction edge in Bi₂GeO₅ and the higher valence edge in Bi₂GeO₅"}, "standard_errors": {}, "definitions": {"valence_offset_eV": "The film's valence edge less the substrate's.", "conduction_offset_eV": "The film's conduction edge less the substrate's.", "work_of_separation_J_per_m2": "The energy to part the interface into two relaxed slabs, with the film still strained.", "shortest_distance_across_A": "The shortest distance between an atom of the substrate and one of the film.", "interface_dipole_eV": "How far joining raises the film's levels against the substrate's, from where a common vacuum level puts them."}, "search": ["the learned potential PET-MAD, with D3's dispersion, relaxed 32 placings, and has a work of separation of 0.95 J/m² for this one", "Bi₂GeO₅ ends, before relaxing and in one cell of its face, in BiO, O₃ at 1.0 Å, Ge at 1.3 Å, BiO at 1.8 Å", "Ba₂TiSi₂O₈ ends, before relaxing and in one cell of its face, in O, Ba at 1.0 Å, SiO at 1.4 Å, O at 1.8 Å"], "other_endings": [], "bonding": "shortest distance across 2.27 Å (O–Bi, the film's atom first); contacts within 1.17 times their covalent radii and 0.7 Å of both atoms' shortest: O–Bi 2.2 per nm² at 2.27 Å, Ba–O 6.7 per nm² at 2.72–2.74 Å", "structure": {"cell_A": [[5.356, 0.0, 0.0], [0.0, 8.301, 0.0], [0.0, 0.0, 56.0]], "symbols": "Bi O O O O Ge Bi O O Bi Ge O O O O Bi Bi O O O O Ge Bi O O Bi Ge O O O O Bi Bi O O O O Ge Bi O O Bi Ge O O O O Bi Bi O O O O Ge Bi O O Bi Ge O O O O Bi O Ba Si O O Ti O O O O Si Ba O O Ba Si O O Ti O O O O Si Ba O O Ba Si O O Ti O O O O Si Ba O O Ba Si O O Ti O O O O Si Ba O O Ba Si O O Ti O O O O Si Ba O", "substrate_atoms": 64, "positions_from_the_learned_potential_A": [[4.97, 4.07, 6.65], [3.48, 5.55, 7.02], [3.79, 2.5, 7.23], [0.7, 3.33, 8.26], [3.19, 8.28, 8.33], [2.99, 6.58, 8.34], [5.09, 1.25, 8.45], [1.25, 6.26, 8.64], [3.91, 5.92, 9.74], [2.48, 3.51, 9.73], [0.28, 6.04, 10.13], [0.79, 4.55, 10.83], [4.15, 1.88, 10.25], [1.45, 1.79, 10.45], [0.46, 7.4, 11.18], [2.66, 0.08, 11.32], [5.35, 2.53, 12.0], [3.13, 3.69, 12.03], [4.14, 0.83, 12.89], [1.46, 0.8, 12.99], [3.13, 6.56, 13.03], [2.84, 4.87, 13.27], [0.02, 7.51, 13.68], [1.13, 4.69, 13.77], [3.81, 4.37, 14.7], [2.69, 1.54, 14.8], [0.17, 4.19, 15.21], [0.45, 2.5, 15.44], [4.14, 8.26, 15.49], [1.46, 8.22, 15.58], [0.45, 5.37, 16.44], [2.69, 6.51, 16.54], [0.02, 0.73, 17.11], [3.13, 1.88, 17.21], [4.14, 7.32, 18.06], [1.46, 7.29, 18.16], [3.13, 4.75, 18.21], [2.84, 3.06, 18.44], [0.02, 5.7, 18.85], [1.13, 2.88, 18.95], [3.81, 2.55, 19.88], [2.69, 8.03, 19.97], [0.17, 2.38, 20.38], [0.45, 0.69, 20.62], [4.14, 6.45, 20.66], [1.46, 6.41, 20.76], [0.47, 3.52, 21.64], [2.62, 4.8, 21.8], [5.33, 7.25, 22.3], [3.32, 0.44, 22.26], [4.07, 5.6, 23.31], [1.4, 5.58, 23.41], [2.78, 2.9, 24.1], [2.79, 1.18, 23.7], [0.01, 4.09, 24.25], [1.14, 0.64, 23.99], [3.8, 0.61, 25.07], [2.63, 6.38, 25.44], [0.19, 0.55, 25.53], [0.48, 7.24, 26.02], [4.05, 4.68, 25.97], [1.43, 4.65, 26.1], [0.55, 2.05, 26.31], [2.69, 2.97, 26.34], [3.28, 6.05, 49.35], [5.21, 7.37, 48.57], [2.62, 5.19, 48.19], [1.03, 5.25, 48.04], [3.16, 3.62, 47.95], [2.69, 2.24, 46.8], [1.03, 2.24, 46.5], [3.23, 6.0, 46.76], [3.27, 0.39, 46.87], [1.06, 7.4, 46.0], [2.66, 7.37, 46.03], [0.08, 4.83, 45.66], [3.45, 2.9, 45.21], [3.33, 7.36, 44.54], [0.1, 0.76, 44.17], [2.81, 3.43, 43.8], [1.23, 3.44, 43.74], [3.57, 4.81, 43.41], [2.94, 6.52, 42.74], [1.23, 6.52, 42.74], [3.45, 2.36, 42.74], [3.58, 8.22, 42.08], [1.24, 1.3, 41.66], [2.84, 1.29, 41.64], [0.07, 3.86, 41.31], [3.52, 5.86, 40.98], [3.52, 1.71, 40.23], [0.06, 8.01, 39.9], [2.84, 5.44, 39.57], [1.24, 5.45, 39.55], [3.58, 4.07, 39.13], [2.94, 2.36, 38.47], [1.23, 2.37, 38.47], [3.45, 6.51, 38.46], [3.57, 0.66, 37.8], [1.24, 7.57, 37.38], [2.83, 7.58, 37.36], [0.06, 5.02, 37.03], [3.52, 3.02, 36.7], [3.52, 7.17, 35.95], [0.06, 0.87, 35.62], [2.84, 3.43, 35.28], [1.24, 3.42, 35.26], [3.57, 4.81, 34.84], [2.94, 6.52, 34.18], [1.23, 6.52, 34.18], [3.45, 2.36, 34.18], [3.58, 8.22, 33.52], [1.23, 1.28, 33.2], [2.81, 1.29, 33.13], [0.1, 3.95, 32.74], [3.39, 5.71, 32.36], [3.45, 1.81, 31.71], [0.06, 8.08, 31.37], [2.69, 5.64, 30.89], [1.09, 5.6, 30.95], [3.28, 4.32, 30.05], [2.68, 2.49, 30.15], [1.03, 2.51, 30.46], [3.22, 7.01, 30.1], [3.1, 1.12, 28.93], [0.95, 7.84, 29.0], [2.52, 7.87, 28.8], [5.3, 5.64, 28.2], [3.08, 7.02, 27.55]], "relaxed_positions_A": [[4.97, 4.07, 6.65], [3.48, 5.55, 7.02], [3.79, 2.5, 7.23], [0.7, 3.33, 8.26], [3.19, 8.28, 8.33], [2.99, 6.58, 8.34], [5.09, 1.25, 8.45], [1.25, 6.26, 8.64], [3.91, 5.92, 9.74], [2.48, 3.51, 9.73], [0.28, 6.04, 10.13], [0.79, 4.55, 10.83], [4.15, 1.88, 10.25], [1.45, 1.79, 10.45], [0.46, 7.4, 11.18], [2.66, 0.08, 11.32], [5.35, 2.53, 12.0], [3.13, 3.69, 12.03], [4.14, 0.83, 12.89], [1.46, 0.8, 12.99], [3.13, 6.56, 13.03], [2.84, 4.87, 13.27], [0.02, 7.51, 13.68], [1.13, 4.69, 13.77], [3.81, 4.37, 14.7], [2.69, 1.54, 14.8], [0.17, 4.19, 15.21], [0.45, 2.5, 15.44], [4.14, 8.26, 15.49], [1.46, 8.22, 15.58], [0.45, 5.37, 16.44], [2.69, 6.51, 16.54], [0.02, 0.73, 17.11], [3.13, 1.88, 17.21], [4.14, 7.32, 18.06], [1.46, 7.29, 18.16], [3.13, 4.75, 18.21], [2.84, 3.06, 18.44], [0.02, 5.7, 18.85], [1.13, 2.88, 18.95], [3.81, 2.55, 19.88], [2.69, 8.03, 19.97], [0.17, 2.38, 20.38], [0.45, 0.69, 20.62], [4.14, 6.45, 20.66], [1.46, 6.41, 20.76], [0.46, 3.52, 21.64], [2.64, 4.81, 21.79], [5.34, 7.26, 22.3], [3.31, 0.42, 22.27], [4.08, 5.6, 23.29], [1.41, 5.58, 23.4], [2.79, 2.91, 24.08], [2.79, 1.18, 23.7], [0.01, 4.09, 24.21], [1.13, 0.67, 23.99], [3.79, 0.64, 25.08], [2.64, 6.36, 25.4], [0.19, 0.55, 25.54], [0.45, 7.21, 25.98], [4.05, 4.68, 25.93], [1.43, 4.65, 26.08], [0.57, 2.03, 26.32], [2.7, 2.98, 26.33], [3.3, 6.03, 49.32], [5.23, 7.35, 48.54], [2.64, 5.17, 48.16], [1.05, 5.23, 48.02], [3.18, 3.6, 47.93], [2.71, 2.23, 46.77], [1.05, 2.22, 46.47], [3.25, 5.98, 46.74], [3.29, 0.37, 46.85], [1.08, 7.39, 45.97], [2.68, 7.36, 46.0], [0.1, 4.82, 45.63], [3.47, 2.88, 45.19], [3.35, 7.34, 44.51], [0.12, 0.74, 44.14], [2.83, 3.42, 43.77], [1.25, 3.43, 43.71], [3.59, 4.79, 43.38], [2.96, 6.5, 42.72], [1.25, 6.5, 42.71], [3.47, 2.35, 42.72], [3.6, 8.21, 42.06], [1.26, 1.28, 41.64], [2.86, 1.28, 41.61], [0.09, 3.84, 41.28], [3.54, 5.84, 40.95], [3.54, 1.69, 40.2], [0.08, 7.99, 39.87], [2.86, 5.43, 39.54], [1.26, 5.43, 39.52], [3.6, 4.05, 39.1], [2.96, 2.35, 38.44], [1.25, 2.35, 38.44], [3.47, 6.5, 38.43], [3.59, 0.64, 37.78], [1.26, 7.56, 37.35], [2.85, 7.57, 37.33], [0.08, 5.0, 37.0], [3.54, 3.0, 36.67], [3.54, 7.16, 35.92], [0.08, 0.85, 35.59], [2.85, 3.42, 35.26], [1.26, 3.41, 35.24], [3.59, 4.79, 34.82], [2.96, 6.5, 34.15], [1.25, 6.5, 34.15], [3.47, 2.35, 34.15], [3.6, 8.21, 33.49], [1.25, 1.26, 33.17], [2.83, 1.28, 33.1], [0.11, 3.92, 32.71], [3.4, 5.69, 32.33], [3.48, 1.8, 31.69], [0.06, 8.08, 31.33], [2.68, 5.63, 30.86], [1.09, 5.59, 30.92], [3.28, 4.31, 30.02], [2.72, 2.47, 30.12], [1.07, 2.48, 30.46], [3.21, 7.01, 30.09], [3.13, 1.1, 28.91], [0.95, 7.85, 28.96], [2.52, 7.86, 28.78], [5.3, 5.64, 28.16], [3.08, 7.0, 27.53]], "largest_force_eV_per_A": 0.058}, "notes_on_the_results": {"warnings": ["The comparison with measurements had no search of the whole zone, and took every spin–orbit shift from r²SCAN, so it doesn't test how the edges of Bi₂GeO₅ are found here."]}, "run_times": ["structure search with the learned potential PET-MAD and D3 (129 atoms): 514 s on 16 vCPUs (AMD EPYC).", "r²SCAN+rVV10 potentials and edges of a bulk crystal in our DFT code, 2 runs (16 to 26 atoms): 10 to 19 s each on 16 vCPUs (AMD EPYC).", "HSE06 band edges of a bulk crystal in our DFT code (16 atoms): 34 s on 16 vCPUs (Intel Xeon).", "HSE06 band edges of a bulk crystal in our DFT code (26 atoms): 10 s on 60 vCPUs (AMD EPYC).", "r²SCAN+rVV10 relaxation of a slab in our DFT code, 3 runs (64 to 129 atoms): 72 to 334 s each on 16 vCPUs (Intel Xeon).", "r²SCAN+rVV10 single point of a slab in our DFT code, 3 runs (64 to 129 atoms): 61 to 351 s each on 16 vCPUs (Intel Xeon).", "HSE06 band edges of Bi₂GeO₅, at listed points and over the zone, in our DFT code (16 atoms): 24 s on 16 vCPUs (Intel Xeon).", "HSE06 band edges of Bi₂GeO₅ over the zone, without and with spin–orbit coupling, each started from r²SCAN, in our DFT code (16 atoms): 368 s on 16 vCPUs (Intel Xeon).", "HSE06 band edges of Ba₂TiSi₂O₈, at listed points and over the zone, in our DFT code (26 atoms): 29 s on 16 vCPUs (AMD EPYC)."]}